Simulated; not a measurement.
{"subject": "Diffusion of Ta along the coincidence interface of Rh(111) with N-terminated TiN(111)", "series": ["Solutes and the host's own atoms diffusing along the coincidence interface of Rh(111) with N-terminated TiN(111), in which the moving element changes", "Diffusion of Ta along interfaces of Rh (fcc), in which the liner or cap changes"], "method": "Plane-wave PAW r²SCAN, at a cutoff of 510 eV, with no spin–orbit coupling, zero-point energy, tunnelling or entropy. The periodic cell has 187 sites and one defect, 10.7 Å from its images. Its size is fixed, as are the atoms at its second interface, 12.7 Å away through the Rh and 9.0 Å on the other side. The perfect crystal's cell has 108 sites, and meshes that are about as dense. A learned potential proposed the defect's forms and the hops between them, some of several atoms at once, from 4.5 Å into the Rh, where heights are negative, to 1.0 Å beyond the interface. The guest wasn't tried on the sites of the TiN or inside that, where it may lie lower. An optimiser of ours then relaxed on r²SCAN's forces the forms that might be lowest, and the forms and saddles of the lowest routes, aiming at 0.03 eV/Å, on 4 k-points and with a Gaussian smearing of 0.25 eV. Those runs had no spin. It passed by those of the host's hops that the potential, corrected by the case's DFT results, put about 0.3 eV or more under their route's top. Hops in which atoms pass from site to site in a ring round the cell were left out. Each relaxed hop was traced from end to end, in steps that move no atom by more than about 1 Å, so a short one may have no points but its ends and its top. No frequencies were calculated. Each energy is a single point on 25 k-points, with a search for lower electronic states, extrapolated from a smearing of 0.15 eV. There the program solves a few k-points and interpolates to the rest, and the search's trials take a coarser mesh. The other methods are such single points on r²SCAN's deciding structures, on 25 k-points, scaled to their own volume of Rh: PBEsol (480 eV, lengths × 0.9943) and RPBE (480 eV, lengths × 1.0142). Lengths, charges and moments are r²SCAN's. A route is a chain of hops that carries Ta on without end, at least partly along the named direction, and its migration barrier is its highest point over that defect's lowest form. A guest and its vacancy or extra atom travel together, within about half the cell's width, so routes on which they part are left out. Each activation energy counts from the lowest state in its own cell, so where the interface binds the mover it can have a higher one than the crystal and still carry more. An activation energy adds the cost of forming that defect from the lowest state of Ta in the same cell, with the host's atoms taken from or given to the perfect crystal.", "known_errors": "In random cases without a gap, a second search, twice as hard and on another potential, changed the easiest direction's value by 0.03 eV on average (2% of the mean value), and by over 0.1 eV in 4 of 32, and the other direction's by 0.02 eV on average (1% of the mean value), and by over 0.1 eV in 3 of 32. In tests, mostly of metals' grain boundaries, a new search in a cell of about twice the area changed the easiest direction's value by 0.15 eV on average (8% of the mean value), and by over 0.1 eV in 7 of 12, and the other direction's by 0.13 eV on average (6% of the mean value), and by over 0.1 eV in 3 of 11. One ordered boundary or interface at 0 K isn't a real one, which is more disordered and has many routes.", "lab_check": "This sort missed its lab check, of activation energies along wires' interfaces. Differences between liners or caps were off by 0.39 eV, or 128% of their measured size. Real liners and caps are often amorphous, and ours are crystals.", "clean_interface": {"method": "r²SCAN", "surface_cells_of_wire_and_partner": [16, 13], "angle_between_their_shortest_lattice_vectors_deg": 13.9, "wire_strain_percent": 0, "partner_principal_strains_percent": [-0.4, -0.4], "wire_thickness_A": 12.7, "partner_thickness_A": 8.9, "wire_atoms_in_a_full_layer": 16, "wire_atoms_added_at_the_interface": 0, "wires_outer_layers": [{"atoms": 16, "spacing_from_the_partners_first_layer_A": 1.83}], "pairs_across_the_interface": {"Rh-N": {"shortest_A": 1.98, "within_2.56_A": {"pairs_per_nm2": 19.0, "mean_A": 2.12}}, "Rh-Ti": {"shortest_A": 2.86, "within_3.62_A": {"pairs_per_nm2": 33.0, "mean_A": 3.22}}}, "work_of_separation_J_m2": 2.13, "work_of_parting_one_layer_within_the_wire_J_m2": 4.41, "found_by": "learned potentials' searches over translations and the number of the wire's atoms, with the lowest forms relaxed in r²SCAN. The orientation and termination were chosen, and the interface was kept sharp."}, "in_the_perfect_crystal": [{"defect": "Ta on a site", "searched": {"PET-MAD": {"starts": 5, "forms": 1}, "r²SCAN": {"forms": 1}}, "forms": [{"form": "A", "Ta": {"neighbours_A": {"Rh": [2.69, 2.69, 2.69, 2.69, 2.69, 2.69, 2.69, 2.69, 2.69, 2.69, 2.69, 2.69]}, "next_atom_beyond_those_A": 3.8, "Voronoi_volume_A3": 13.7, "from_the_nearest_Rh_site_A": 0.0, "Bader_charge_e": 1.63}, "over_the_lowest_form_eV": {"r²SCAN": 0.0}}], "lowest_form_over_the_lowest_state_of_Ta_here_eV": {"r²SCAN": 0.0, "PBEsol": 0.0, "RPBE": 0.0}}, {"defect": "Ta in place of Rh, with one Rh vacancy", "searched": {"PET-MAD": {"starts": 20, "forms": 7, "paths": 21}, "r²SCAN": {"forms": 5, "paths": 2, "further_tops_looked_at": 3}}, "forms": [{"form": "A", "Ta": {"neighbours_A": {"Rh": [2.67, 2.67, 2.67, 2.67, 2.69, 2.69, 2.7, 2.7, 2.7, 2.71, 2.71, 2.74]}, "next_atom_beyond_those_A": 3.77, "Voronoi_volume_A3": 13.8, "from_the_nearest_Rh_site_A": 0.05, "Bader_charge_e": 1.63}, "emptiest_Rh_site_before_it_was_emptied": {"neighbours_A": {"Rh": [2.69, 2.69, 2.69, 2.69, 2.69, 2.69, 2.69, 2.69, 2.69, 2.69, 2.69, 2.69]}, "next_atom_beyond_those_A": 3.8, "Voronoi_volume_A3": 13.7}, "nearest_atom_to_that_site_now_A": 2.63, "Ta_to_that_A": 5.33, "over_the_lowest_form_eV": {"r²SCAN": 0.0}}, {"form": "B", "Ta": {"neighbours_A": {"Rh": [2.69, 2.69, 2.69, 2.69, 2.69, 2.69, 2.69, 2.69, 2.69, 2.69, 2.69, 2.69]}, "next_atom_beyond_those_A": 3.8, "Voronoi_volume_A3": 13.8, "from_the_nearest_Rh_site_A": 0.0, "Bader_charge_e": 1.63}, "emptiest_Rh_site_before_it_was_emptied": {"neighbours_A": {"Rh": [2.69, 2.69, 2.69, 2.69, 2.69, 2.69, 2.69, 2.69, 2.69, 2.69, 2.69, 2.69]}, "next_atom_beyond_those_A": 3.8, "Voronoi_volume_A3": 13.7}, "nearest_atom_to_that_site_now_A": 2.62, "Ta_to_that_A": 7.11, "over_the_lowest_form_eV": {"r²SCAN": 0.07}}, {"form": "C", "Ta": {"neighbours_A": {"Rh": [2.63, 2.63, 2.63, 2.63, 2.69, 2.69, 2.72, 2.72, 2.72, 2.72, 2.74]}, "next_atom_beyond_those_A": 3.7, "Voronoi_volume_A3": 14.8, "from_the_nearest_Rh_site_A": 0.08, "Bader_charge_e": 1.62}, "emptiest_Rh_site_before_it_was_emptied": {"neighbours_A": {"Rh": [2.69, 2.69, 2.69, 2.69, 2.69, 2.69, 2.69, 2.69, 2.69, 2.69, 2.69, 2.69]}, "next_atom_beyond_those_A": 3.8, "Voronoi_volume_A3": 13.7}, "nearest_atom_to_that_site_now_A": 2.6, "Ta_to_that_A": 2.6, "over_the_lowest_form_eV": {"r²SCAN": 0.15}}, {"form": "D", "Ta": {"neighbours_A": {"Rh": [2.68, 2.68, 2.68, 2.68, 2.69, 2.69, 2.69, 2.69, 2.69, 2.69, 2.71, 2.71]}, "next_atom_beyond_those_A": 3.79, "Voronoi_volume_A3": 13.8, "from_the_nearest_Rh_site_A": 0.0, "Bader_charge_e": 1.62}, "emptiest_Rh_site_before_it_was_emptied": {"neighbours_A": {"Rh": [2.69, 2.69, 2.69, 2.69, 2.69, 2.69, 2.69, 2.69, 2.69, 2.69, 2.69, 2.69]}, "next_atom_beyond_those_A": 3.8, "Voronoi_volume_A3": 13.7}, "nearest_atom_to_that_site_now_A": 2.64, "Ta_to_that_A": 4.65, "over_the_lowest_form_eV": {"r²SCAN": 0.18}}], "lowest_form_over_the_lowest_state_of_Ta_here_eV": {"r²SCAN": 1.7, "PBEsol": 1.94, "RPBE": 1.6}, "main_hops": [{"hop": 1, "between_forms": ["C", "C"], "atoms_that_move_A": [["Ta", 2.52]], "Ta_at_the_top": {"neighbours_A": {"Rh": [2.45, 2.45, 2.45, 2.45, 2.92, 2.92, 2.92, 2.93]}, "next_atom_beyond_those_A": 3.53, "Voronoi_volume_A3": 17.2, "Bader_charge_e": 1.61}, "top_over_its_two_ends_eV": {"r²SCAN": [1.72, 1.72]}, "top_over_the_lowest_form_eV": {"r²SCAN": 1.88}}, {"hop": 2, "between_forms": ["C", "D"], "atoms_that_move_A": [["Rh", 2.62]], "Rh_at_the_top": {"neighbours_A": {"Rh": [2.46, 2.47, 2.47, 2.47, 2.88, 2.89, 2.9, 2.93]}, "next_atom_beyond_those_A": 3.48, "Voronoi_volume_A3": 17.2, "Bader_charge_e": 0.06}, "top_over_its_two_ends_eV": {"r²SCAN": [1.86, 1.83]}, "top_over_the_lowest_form_eV": {"r²SCAN": 2.01}}], "lowest_route_in_any_direction": {"hops_in_a_repeat": 7, "repeat_A": 2.69, "highest_hop": 2, "migration_barrier_eV": {"r²SCAN": 2.01, "PBEsol": 2.12, "RPBE": 1.86}}}, {"defect": "Ta as an interstitial, or on a site beside an interstitial Rh atom", "not_calculated": "The learned potential put this defect's forms, and any routes that it found, over 1 eV above another's."}], "at_the_interface": [{"defect": "Ta on a site", "searched": {"PET-MAD": {"starts": 28, "forms": 12}, "r²SCAN": {"forms": 2}}, "forms": [{"form": "A", "Ta": {"height_A": -0.55, "neighbours_A": {"N": [2.09, 2.21, 2.23]}, "next_atom_beyond_those_A": 2.62, "Voronoi_volume_A3": 12.3, "from_the_nearest_Rh_site_A": 0.5, "Bader_charge_e": 1.94}, "over_the_lowest_form_eV": {"r²SCAN": 0.0}}], "lowest_form_over_the_lowest_state_of_Ta_here_eV": {"r²SCAN": 0.0, "PBEsol": 0.0, "RPBE": 0.0}}, {"defect": "Ta in place of Rh, with one Rh vacancy", "searched": {"PET-MAD": {"starts": 292, "forms": 277, "paths": 224}, "r²SCAN": {"forms": 19, "paths": 13, "further_tops_looked_at": 12}}, "forms": [{"form": "A", "Ta": {"height_A": -0.54, "neighbours_A": {"N": [2.08, 2.14, 2.21]}, "next_atom_beyond_those_A": 2.59, "Voronoi_volume_A3": 13.1, "from_the_nearest_Rh_site_A": 0.53, "Bader_charge_e": 1.98}, "emptiest_Rh_site_before_it_was_emptied": {"height_A": -0.86, "neighbours_A": {"N": [2.24, 2.27]}, "next_atom_beyond_those_A": 2.58, "Voronoi_volume_A3": 12.8}, "nearest_atom_to_that_site_now_A": 2.23, "Ta_to_that_A": 2.43, "over_the_lowest_form_eV": {"r²SCAN": 0.0}}, {"form": "B", "Ta": {"height_A": -0.64, "neighbours_A": {"N": [2.16, 2.19, 2.24]}, "next_atom_beyond_those_A": 2.59, "Voronoi_volume_A3": 12.9, "from_the_nearest_Rh_site_A": 0.41, "Bader_charge_e": 1.95}, "emptiest_Rh_site_before_it_was_emptied": {"height_A": -0.94, "neighbours_A": {"N": [2.0]}, "next_atom_beyond_those_A": 2.64, "Voronoi_volume_A3": 13.0}, "nearest_atom_to_that_site_now_A": 1.95, "Ta_to_that_A": 2.9, "over_the_lowest_form_eV": {"r²SCAN": 0.98}}, {"form": "C", "Ta": {"height_A": -0.71, "neighbours_A": {"N": [2.02, 2.22]}, "next_atom_beyond_those_A": 2.57, "Voronoi_volume_A3": 13.5, "from_the_nearest_Rh_site_A": 0.51, "Bader_charge_e": 1.91}, "emptiest_Rh_site_before_it_was_emptied": {"height_A": -0.91, "neighbours_A": {"N": [2.13, 2.68, 2.76], "Rh": [2.61, 2.64, 2.66, 2.68, 2.68, 2.7, 2.71, 2.75, 2.81], "Ti": [2.86]}, "next_atom_beyond_those_A": 3.67, "Voronoi_volume_A3": 12.9}, "nearest_atom_to_that_site_now_A": 2.21, "Ta_to_that_A": 2.39, "over_the_lowest_form_eV": {"r²SCAN": 1.09}}], "lowest_form_over_the_lowest_state_of_Ta_here_eV": {"r²SCAN": 0.36, "PBEsol": 0.62, "RPBE": 0.29}, "main_hops": [{"hop": 1, "between_forms": ["one that isn't listed", "one that isn't listed"], "atoms_that_move_A": [["Ta", 2.32]], "Ta_at_the_top": {"height_A": -1.03, "neighbours_A": {"N": [2.0]}, "next_atom_beyond_those_A": 2.43, "Voronoi_volume_A3": 15.8, "Bader_charge_e": 1.79}, "top_over_the_lowest_form_eV": {"r²SCAN": 2.25}}, {"hop": 2, "between_forms": ["B", "C"], "atoms_that_move_A": [["Ta", 2.49]], "Ta_at_the_top": {"height_A": -0.58, "neighbours_A": {"N": [2.04, 2.1]}, "next_atom_beyond_those_A": 2.51, "Voronoi_volume_A3": 14.0, "Bader_charge_e": 1.99}, "top_over_its_two_ends_eV": {"r²SCAN": [1.39, 1.29]}, "top_over_the_lowest_form_eV": {"r²SCAN": 2.37}}], "lowest_route_along_[-101]": {"hops_in_a_repeat": 26, "repeat_A": {"[-101]": 5.37, "[1-21]": 9.31}, "highest_hop": 2, "migration_barrier_eV": {"r²SCAN": 2.37, "PBEsol": 2.5, "RPBE": 2.21}}, "lowest_route_along_[1-21]": {"hops_in_a_repeat": 26, "repeat_A": {"[-101]": 5.37, "[1-21]": 9.31}, "highest_hop": 2, "migration_barrier_eV": {"r²SCAN": 2.37, "PBEsol": 2.5, "RPBE": 2.21}}}, {"defect": "Ta as an interstitial, or on a site beside an interstitial Rh atom", "not_calculated": "The learned potential put this defect's forms, and any routes that it found, over 1 eV above another's."}], "result": {"in the perfect crystal": {"carried_in_r²SCAN_by": "Ta in place of Rh, with one Rh vacancy", "activation_energy_eV": {"r²SCAN": 3.71, "PBEsol": 4.05, "RPBE": 3.45}}, "along [-101]": {"carried_in_r²SCAN_by": "Ta in place of Rh, with one Rh vacancy", "activation_energy_eV": {"r²SCAN": 2.74, "PBEsol": 3.12, "RPBE": 2.49}}, "along [1-21]": {"carried_in_r²SCAN_by": "Ta in place of Rh, with one Rh vacancy", "activation_energy_eV": {"r²SCAN": 2.74, "PBEsol": 3.12, "RPBE": 2.49}}, "segregation_energy_eV_negative_if_bound": {"r²SCAN": -0.95, "PBEsol": -1.19, "RPBE": -0.93}, "easiest_top_over_the_lowest_state_in_the_perfect_crystal_eV": {"r²SCAN": 1.78, "PBEsol": 1.93, "RPBE": 1.56}, "easiest_direction_less_the_perfect_crystal_eV": {"r²SCAN": -0.97, "PBEsol": -0.93, "RPBE": -0.96}, "agreement": "The methods agree on the sign. In r²SCAN, PBEsol and RPBE the activation energy is lower along the interface. They span 0.04 eV, or 4% of the largest.", "with_the_segregation_energy_counted": {"about": "That difference plus the segregation energy is the change in the activation energy of the flux of Ta, while it's dilute and in equilibrium with the perfect crystal. A strongly bound one soon fills its sites, and then gains less.", "easiest_direction_less_the_perfect_crystal_eV": {"r²SCAN": -1.93, "PBEsol": -2.12, "RPBE": -1.89}, "agreement": "The methods agree on the sign. In r²SCAN, PBEsol and RPBE that flux has a lower activation energy along the interface. They span 0.23 eV, or 11% of the largest."}, "log10_rates": {"about": "The common logarithm of (kT/h) exp(−E/kT), per second, with that activation energy as E. The prefactor is assumed, and entropies and correlation are left out, so it may be off by a few powers of ten.", "at_100_C": {"easiest direction": {"r²SCAN": -24.1, "PBEsol": -29.2, "RPBE": -20.7, "spread": 8.5}, "perfect crystal": {"r²SCAN": -37.2, "PBEsol": -41.8, "RPBE": -33.7, "spread": 8.1}}, "at_400_C": {"easiest direction": {"r²SCAN": -7.4, "PBEsol": -10.2, "RPBE": -5.5, "spread": 4.7}, "perfect crystal": {"r²SCAN": -14.6, "PBEsol": -17.2, "RPBE": -12.7, "spread": 4.5}}}}, "structures": {"of": "Ta in place of Rh, with one Rh vacancy, at the interface, relaxed in r²SCAN", "cell_A": [[10.7495, 0.0, 0.0], [-5.3747, 9.3093, 0.0], [-5.3747, 3.1031, 21.6533]], "interface_at_z_A": 10.83, "symbols": "Ti Ti Ti Ti Ti Ti Ti Ti Ti Ti Ti Ti Ti N N N N N N N N N N N N N Rh Rh Rh Rh Rh Rh Rh Rh Rh Rh Rh Rh Rh Rh Rh Rh N N N N N N N N N N N N N Ti Ti Ti Ti Ti Ti Ti Ti Ti Ti Ti Ti Ti N N N N N N N N N N N N N Ti Ti Ti Ti Ti Ti Ti Ti Ti Ti Ti Ti Ti N N N N N N N N N N N N N Rh Rh Rh Rh Rh Rh Rh Rh Rh Rh Rh Rh Rh Rh Rh Rh Rh Rh Rh Rh Rh Rh Rh Rh Rh Rh Rh Rh Rh Rh Rh Rh Rh Rh Rh Rh Rh Rh Rh Rh Rh Rh Rh Rh Rh Rh Rh Rh Rh Rh Rh Rh Rh Rh Rh Rh Rh Rh Rh Rh Rh Rh Rh Rh Rh Rh Rh Rh Rh Rh Rh Rh Rh Rh Rh Rh Rh Rh Ta", "lowest_form_A": [[-1.63, 6.72, 17.83], [-3.73, 8.83, 17.93], [-4.52, 5.94, 17.79], [-5.84, 10.97, 17.79], [-6.61, 8.07, 17.83], [3.3, 5.22, 17.79], [-2.48, 3.81, 17.78], [-8.7, 10.27, 17.78], [1.26, 7.42, 17.79], [0.38, 4.55, 17.79], [5.37, 3.11, 17.78], [-0.82, 9.6, 17.79], [-2.95, 11.71, 17.83], [-3.28, 7.12, 18.84], [-5.44, 9.3, 18.84], [-6.2, 6.38, 18.72], [-7.46, 11.47, 18.85], [2.49, 8.59, 18.72], [1.65, 5.73, 18.67], [-4.15, 4.29, 18.85], [0.42, 10.74, 18.85], [-0.37, 7.92, 18.72], [-1.25, 5.03, 18.72], [3.7, 3.57, 18.72], [-2.47, 10.08, 18.84], [0.76, 2.89, 18.72], [-5.03, 3.46, 20.6], [-6.44, 5.83, 20.63], [-7.84, 8.12, 20.63], [-9.17, 10.39, 20.6], [-2.36, 3.34, 20.6], [-3.79, 5.76, 20.55], [-5.13, 8.16, 20.62], [-6.36, 10.42, 20.55], [0.4, 3.37, 20.63], [-1.06, 5.63, 20.63], [-2.45, 7.96, 20.62], [-3.61, 10.38, 20.62], [3.08, 3.44, 20.63], [1.65, 5.73, 20.65], [0.23, 7.99, 20.63], [-1.03, 10.32, 20.55], [-2.2, 2.09, 11.59], [-4.2, 4.33, 11.72], [0.38, 10.69, 11.68], [4.51, 6.44, 11.79], [3.64, 3.54, 11.81], [-2.52, 10.01, 11.69], [2.44, 8.69, 11.69], [1.63, 5.74, 11.83], [0.75, 2.85, 11.77], [-5.39, 9.28, 11.7], [-0.43, 7.88, 11.79], [-1.29, 5.04, 11.77], [-3.32, 7.17, 11.66], [-0.92, 3.33, 12.62], [-2.97, 5.51, 12.73], [6.96, 2.68, 12.78], [-4.99, 7.64, 12.73], [4.88, 4.75, 12.69], [4.09, 1.86, 12.74], [-6.98, 9.79, 12.71], [2.87, 6.97, 12.7], [1.99, 4.04, 12.7], [-4.17, 10.49, 12.71], [0.78, 9.03, 12.79], [-0.05, 6.21, 12.71], [-2.11, 8.34, 12.73], [-2.51, 3.81, 14.02], [-4.57, 5.97, 14.06], [5.33, 3.1, 14.04], [-6.64, 8.13, 14.04], [3.27, 5.26, 14.06], [2.44, 2.37, 14.06], [2.03, 10.28, 14.04], [1.22, 7.4, 14.07], [0.37, 4.52, 14.06], [-5.82, 10.97, 14.04], [-0.87, 9.55, 14.06], [-1.69, 6.69, 14.06], [-3.75, 8.82, 14.06], [-1.3, 5.0, 15.24], [-3.32, 7.17, 15.29], [-4.17, 4.29, 15.25], [-5.39, 9.3, 15.28], [-6.21, 6.44, 15.25], [3.71, 3.56, 15.25], [-7.48, 11.46, 15.24], [2.48, 8.63, 15.26], [1.63, 5.74, 15.24], [0.78, 2.85, 15.25], [0.4, 10.75, 15.26], [-0.44, 7.89, 15.27], [-2.52, 10.02, 15.29], [-2.92, 5.48, 16.47], [-4.97, 7.64, 16.49], [4.94, 4.78, 16.45], [-7.05, 9.8, 16.47], [2.88, 6.92, 16.43], [2.04, 4.06, 16.42], [-3.74, 2.63, 16.47], [0.81, 9.08, 16.46], [-0.02, 6.21, 16.43], [-0.85, 3.34, 16.45], [-1.26, 11.22, 16.47], [-2.1, 8.36, 16.5], [-4.15, 10.5, 16.49], [-3.71, 8.83, 1.16], [0.31, 1.86, 1.14], [-1.04, 4.21, 1.16], [-2.38, 6.53, 1.14], [-1.01, 8.84, 1.14], [2.99, 1.83, 1.14], [1.64, 4.16, 1.15], [0.33, 6.55, 1.14], [1.7, 8.84, 1.16], [5.7, 1.85, 1.16], [4.34, 4.14, 1.16], [3.04, 6.48, 1.14], [4.38, 8.83, 1.14], [8.39, 1.86, 1.16], [7.03, 4.18, 1.16], [5.7, 6.49, 1.14], [-2.35, 8.06, 3.33], [1.68, 1.07, 3.33], [0.34, 3.4, 3.33], [-1.0, 5.74, 3.34], [0.34, 8.06, 3.33], [4.36, 1.08, 3.34], [3.02, 3.4, 3.35], [1.68, 5.74, 3.34], [3.03, 8.05, 3.33], [7.06, 1.07, 3.35], [5.72, 3.41, 3.36], [4.37, 5.74, 3.34], [-5.04, 8.06, 3.33], [-1.01, 1.07, 3.34], [-2.35, 3.41, 3.34], [-3.69, 5.74, 3.34], [-1.0, 7.29, 5.54], [-2.34, 9.62, 5.55], [1.69, 2.62, 5.53], [0.35, 4.95, 5.53], [1.7, 7.28, 5.51], [0.35, 9.62, 5.54], [4.38, 2.63, 5.54], [3.05, 4.95, 5.53], [4.38, 7.29, 5.53], [3.03, 9.62, 5.54], [7.07, 2.62, 5.55], [5.73, 4.96, 5.53], [-3.68, 7.29, 5.54], [-5.03, 9.62, 5.54], [-0.99, 2.63, 5.51], [-2.34, 4.96, 5.54], [0.36, 6.51, 7.71], [-1.01, 8.85, 7.74], [3.08, 1.87, 7.75], [1.73, 4.17, 7.7], [3.04, 6.51, 7.7], [1.67, 8.86, 7.75], [5.77, 1.87, 7.8], [4.43, 4.21, 7.72], [5.74, 6.55, 7.73], [4.37, 8.86, 7.74], [8.43, 1.82, 7.75], [-3.62, 4.2, 7.74], [-2.32, 6.52, 7.74], [-3.69, 8.86, 7.73], [0.37, 1.83, 7.75], [-0.96, 4.14, 7.71], [1.7, 5.71, 9.86], [0.25, 8.03, 9.89], [-0.85, 10.47, 9.98], [3.16, 3.46, 9.88], [4.43, 5.82, 9.89], [2.98, 8.01, 9.82], [5.89, 3.49, 9.91], [-3.62, 5.74, 9.94], [-5.11, 8.26, 9.93], [-2.19, 3.25, 9.85], [-0.97, 5.64, 9.89], [-2.38, 8.04, 9.92], [-3.58, 10.4, 9.92], [0.45, 3.34, 9.86], [1.87, 10.3, 10.29]], "top_of_the_easiest_route_A": [[-1.63, 6.72, 17.83], [-3.73, 8.83, 17.93], [-4.52, 5.94, 17.79], [-5.84, 10.97, 17.79], [-6.61, 8.07, 17.83], [3.3, 5.22, 17.79], [-2.48, 3.81, 17.78], [-8.7, 10.27, 17.78], [1.26, 7.42, 17.79], [0.38, 4.55, 17.79], [5.37, 3.11, 17.78], [-0.82, 9.6, 17.79], [-2.95, 11.71, 17.83], [-3.28, 7.12, 18.84], [-5.44, 9.3, 18.84], [-6.2, 6.38, 18.72], [-7.46, 11.47, 18.85], [2.49, 8.59, 18.72], [1.65, 5.73, 18.67], [-4.15, 4.29, 18.85], [0.42, 10.74, 18.85], [-0.37, 7.92, 18.72], [-1.25, 5.03, 18.72], [3.7, 3.57, 18.72], [-2.47, 10.08, 18.84], [0.76, 2.89, 18.72], [-5.03, 3.46, 20.6], [-6.44, 5.83, 20.63], [-7.84, 8.12, 20.63], [-9.17, 10.39, 20.6], [-2.36, 3.34, 20.6], [-3.79, 5.76, 20.55], [-5.13, 8.16, 20.62], [-6.36, 10.42, 20.55], [0.4, 3.37, 20.63], [-1.06, 5.63, 20.63], [-2.45, 7.96, 20.62], [-3.61, 10.38, 20.62], [3.08, 3.44, 20.63], [1.65, 5.73, 20.65], [0.23, 7.99, 20.63], [-1.03, 10.32, 20.55], [-1.97, 2.19, 11.67], [-4.1, 4.4, 11.71], [0.52, 10.74, 11.73], [4.64, 6.55, 11.7], [3.74, 3.6, 11.76], [-2.43, 10.06, 11.72], [2.72, 8.61, 11.66], [1.71, 5.77, 11.82], [0.86, 2.87, 11.78], [-5.22, 9.3, 11.68], [-0.31, 7.93, 11.8], [-1.19, 5.11, 11.81], [-3.28, 7.24, 11.77], [-0.78, 3.42, 12.68], [-2.86, 5.58, 12.72], [7.1, 2.69, 12.64], [-4.85, 7.67, 12.91], [4.98, 4.8, 12.68], [4.22, 1.91, 12.68], [-6.94, 9.87, 12.72], [2.96, 6.97, 12.7], [2.1, 4.06, 12.71], [-4.06, 10.53, 12.8], [1.01, 9.08, 12.63], [0.07, 6.26, 12.72], [-1.98, 8.4, 12.72], [-2.44, 3.84, 14.03], [-4.5, 5.99, 14.07], [5.42, 3.13, 14.01], [-6.56, 8.15, 14.07], [3.36, 5.29, 14.05], [2.52, 2.41, 14.06], [2.13, 10.3, 14.01], [1.3, 7.44, 14.05], [0.45, 4.56, 14.07], [-5.74, 11.0, 14.06], [-0.78, 9.58, 14.05], [-1.61, 6.72, 14.08], [-3.66, 8.87, 14.1], [-1.23, 5.04, 15.26], [-3.26, 7.2, 15.31], [-4.11, 4.32, 15.23], [-5.34, 9.32, 15.32], [-6.16, 6.46, 15.27], [3.76, 3.57, 15.24], [-7.41, 11.49, 15.24], [2.55, 8.62, 15.24], [1.7, 5.75, 15.25], [0.84, 2.88, 15.27], [0.47, 10.77, 15.22], [-0.36, 7.92, 15.25], [-2.46, 10.04, 15.29], [-2.88, 5.5, 16.47], [-4.93, 7.66, 16.51], [4.99, 4.78, 16.45], [-7.02, 9.81, 16.47], [2.92, 6.94, 16.43], [2.09, 4.07, 16.43], [-3.7, 2.64, 16.45], [0.85, 9.1, 16.44], [0.02, 6.23, 16.43], [-0.82, 3.36, 16.45], [-1.2, 11.24, 16.46], [-2.04, 8.38, 16.5], [-4.11, 10.51, 16.5], [-3.77, 8.81, 1.16], [0.24, 1.84, 1.14], [-1.11, 4.18, 1.16], [-2.45, 6.51, 1.14], [-1.07, 8.82, 1.14], [2.93, 1.8, 1.14], [1.57, 4.14, 1.14], [0.26, 6.52, 1.13], [1.64, 8.81, 1.15], [5.64, 1.82, 1.17], [4.27, 4.12, 1.15], [2.98, 6.46, 1.13], [4.32, 8.81, 1.14], [8.32, 1.83, 1.16], [6.96, 4.15, 1.16], [5.63, 6.47, 1.14], [-2.46, 8.01, 3.33], [1.57, 1.03, 3.33], [0.23, 3.36, 3.33], [-1.12, 5.69, 3.34], [0.22, 8.0, 3.32], [4.25, 1.02, 3.35], [2.9, 3.37, 3.35], [1.56, 5.69, 3.33], [2.91, 8.01, 3.34], [6.94, 1.03, 3.34], [5.58, 3.37, 3.35], [4.25, 5.7, 3.32], [-5.15, 8.02, 3.33], [-1.12, 1.03, 3.32], [-2.46, 3.36, 3.35], [-3.81, 5.69, 3.34], [-1.15, 7.22, 5.53], [-2.51, 9.54, 5.54], [1.53, 2.56, 5.54], [0.19, 4.89, 5.53], [1.55, 7.23, 5.53], [0.18, 9.54, 5.54], [4.21, 2.55, 5.54], [2.89, 4.9, 5.54], [4.23, 7.24, 5.55], [2.86, 9.56, 5.51], [6.9, 2.57, 5.53], [5.56, 4.89, 5.52], [-3.85, 7.22, 5.54], [-5.19, 9.55, 5.52], [-1.16, 2.56, 5.52], [-2.51, 4.89, 5.53], [0.17, 6.43, 7.72], [-1.23, 8.74, 7.73], [2.79, 1.76, 7.76], [1.52, 4.11, 7.72], [2.87, 6.46, 7.74], [1.49, 8.73, 7.76], [5.47, 1.74, 7.73], [4.19, 4.12, 7.7], [5.54, 6.47, 7.76], [4.16, 8.76, 7.8], [8.16, 1.75, 7.68], [-3.86, 4.09, 7.71], [-2.53, 6.41, 7.72], [-3.91, 8.74, 7.73], [0.15, 1.76, 7.7], [-1.17, 4.08, 7.71], [1.52, 5.68, 9.85], [0.04, 7.93, 9.86], [-1.38, 10.24, 9.95], [2.89, 3.35, 9.92], [4.22, 5.6, 9.85], [1.35, 10.24, 9.93], [5.52, 3.28, 9.81], [-3.85, 5.52, 9.94], [-6.69, 10.44, 9.81], [-2.6, 3.27, 9.92], [-1.18, 5.57, 9.88], [-2.72, 7.84, 9.91], [-4.07, 10.12, 9.99], [0.24, 3.29, 9.9], [-5.99, 8.07, 10.25]]}, "run_times": ["search for forms and paths on the learned potential PET-MAD, 18 runs (107 to 187 atoms): 2 to 3,156 s each on 8 vCPUs (AMD EPYC, Intel Xeon).", "search for forms and paths on the learned potential PET-MAD, 2 runs (186 to 188 atoms): 2,950 to 13,561 s each on 16 vCPUs (AMD EPYC, Intel Xeon).", "force constants on the learned potential PET-MAD, from which DFT's optimiser starts, 11 runs (186 to 187 atoms): 103 to 342 s each on 8 vCPUs (AMD EPYC, Intel Xeon).", "r²SCAN relaxations of forms, paths and saddles in the DFT code, 16 runs (186 to 187 atoms): 13 to 154 s each on one H100.", "r²SCAN single point, with a search for lower electronic states, in the DFT code, 14 runs (107 to 187 atoms): 35 to 86 s each on one H100.", "PBEsol stresses of the perfect crystal, for its lattice, in the DFT code (1 atoms): 6 s on 16 vCPUs (AMD EPYC).", "PBEsol single point, with a search for lower electronic states, in the DFT code, 6 runs (107 to 187 atoms): 23 to 44 s each on one H100.", "RPBE stresses of the perfect crystal, for its lattice, in the DFT code (1 atoms): 5 s on 16 vCPUs (AMD EPYC).", "RPBE single point, with a search for lower electronic states, in the DFT code, 6 runs (107 to 187 atoms): 23 to 50 s each on one H100.", "r²SCAN single point, with a search for lower electronic states, in the DFT code (187 atoms): 118 s on one H200.", "PBEsol single point, with a search for lower electronic states, in the DFT code, 2 runs (108 to 187 atoms): 21 to 64 s each on one H200.", "RPBE single point, with a search for lower electronic states, in the DFT code, 2 runs (108 to 187 atoms): 22 to 79 s each on one H200.", "r²SCAN relaxations of forms, paths and saddles in the DFT code, 8 runs (107 to 108 atoms): 341 to 831 s each on 8 vCPUs (AMD EPYC 9755, Intel Xeon, Intel Xeon 6975P-C, Intel Xeon Platinum 8488C)."]}